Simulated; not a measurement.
{"series": "Adsorption of AcOH on monoclinic HfO₂(001), beyond DFT", "what_changes": "how the surface is ended", "about": "These values are gathered from the members' own records, and the series may have further members that aren't given here. A pair of members is compared in the methods that have both. The methods disagree on it if two put it in opposite orders, each by more than any stated margin, and it's otherwise too close to tell if one is within that margin. Signs are counted likewise. A percentage is null where the mean size is within the margin. Agreement between methods doesn't show that they're right.", "quantities": [{"quantity": "adsorption energy, in eV", "methods_and_checks": ["Plane-wave PAW DFT, with one adsorbate in a periodic slab's cell. A learned potential proposed the poses, r²SCAN+rVV10 relaxed the best, and the other functionals took its lowest structure, which they relaxed again on metals and left as it was elsewhere, so another form may be lower in them. Each value is for the lowest structure found in which the adsorbate stays whole, counted from the clean slab and the free adsorbate, and is negative for binding. A member that reacted in every start, or in effect in its lowest structure, is missing. Reactions weren't searched for and no barrier was calculated, so a member with no remark on a lower product may be only metastable too. Members can also differ in their cell, as each one's coverage shows, and unlike surfaces in their slab's thickness and in how fully they're ended. The methods beyond DFT are single points on r²SCAN+rVV10's structures. The RPA takes the whole slab and PBEsol's orbitals, and rSE adds renormalised single excitations. A CCSD(T)-corrected value is RPA+rSE's on the slab, or failing that r²SCAN+rVV10's, plus CCSD(T)'s difference from it on a capped cluster."], "members": [{"member": "bare monoclinic HfO₂(001)", "note": "0.9 per nm²; O bonded to the surface's Hf at 1.99 Å, hydrogen-bonded, with 1 Hf–O bond of the slab opened; counted from a metastable form of the clean slab; the search also met a lower product of a reaction, at -3.71 eV in r²SCAN+rVV10; in RPA+rSE its class is unchecked against measurements", "RPA+rSE": -2.8, "RPA": -2.75, "r²SCAN+rVV10": -2.92, "rev-vdW-DF2": -2.45, "RPBE-D3": -1.9, "HSE06-D3": -2.91, "ωB97M-V": -2.97}, {"member": "fluorinated monoclinic HfO₂(001), with 7.6 bridging F per nm²", "note": "0.9 per nm²; O bonded to the surface's Hf at 2.17 Å, hydrogen-bonded; counted from a metastable form of the clean slab; in r²SCAN+rVV10 its class is unchecked against measurements; in RPA+rSE its class is unchecked against measurements", "RPA+rSE": -1.64, "RPA": -1.49, "r²SCAN+rVV10": -1.71, "rev-vdW-DF2": -1.49, "RPBE-D3": -1.24, "HSE06-D3": -1.64, "ωB97M-V": -1.67}, {"member": "aminated monoclinic HfO₂(001), with 3.8 bridging NH₂ and 3.8 bridging OH per nm²", "note": "0.9 per nm²; O bonded to the surface's Hf at 2.13 Å, hydrogen-bonded, with 1 Hf–N bond of the slab opened; counted from a metastable form of the clean slab; the search also met a lower product of a reaction, at -1.85 eV in r²SCAN+rVV10; in r²SCAN+rVV10 its class is unchecked against measurements; in RPA+rSE its class is unchecked against measurements", "RPA+rSE": -1.23, "RPA": -1.07, "r²SCAN+rVV10": -1.19, "rev-vdW-DF2": -0.96, "RPBE-D3": -0.61, "HSE06-D3": -1.16, "ωB97M-V": -1.26}, {"member": "hydroxylated monoclinic HfO₂(001), with 7.6 bridging OH per nm²", "note": "0.9 per nm²; O bonded to the surface's Hf at 2.29 Å, hydrogen-bonded; the search also met a lower product of a reaction, at -1.72 eV in r²SCAN+rVV10; in r²SCAN+rVV10 its class is unchecked against measurements; in RPA+rSE its class is unchecked against measurements", "RPA+rSE": -1.33, "RPA": -1.16, "r²SCAN+rVV10": -1.39, "rev-vdW-DF2": -1.2, "RPBE-D3": -1.03, "HSE06-D3": -1.29, "ωB97M-V": -1.33}], "agreement": {"margin": 0.05, "all methods": {"on_each_member's_sign": {"agree": 4, "disagree": 0}, "on_each_pair's_order": {"agree": 6, "disagree": 0}}, "RPA against RPA+rSE": {"on_each_member's_sign": {"agree": 4, "disagree": 0}, "on_each_pair's_order": {"agree": 6, "disagree": 0}, "mean_difference": 0.132, "mean_absolute_difference_as_percent_of_the_mean_size": 7.6, "mean_absolute_difference_in_changes_between_members_as_percent_of_their_mean_size": 7.4}, "r²SCAN+rVV10 against RPA+rSE": {"on_each_member's_sign": {"agree": 4, "disagree": 0}, "on_each_pair's_order": {"agree": 6, "disagree": 0}, "mean_difference": -0.0525, "mean_absolute_difference_as_percent_of_the_mean_size": 4.1, "mean_absolute_difference_in_changes_between_members_as_percent_of_their_mean_size": 9.8}, "rev-vdW-DF2 against RPA+rSE": {"on_each_member's_sign": {"agree": 4, "disagree": 0}, "on_each_pair's_order": {"agree": 6, "disagree": 0}, "mean_difference": 0.225, "mean_absolute_difference_as_percent_of_the_mean_size": 12.9, "mean_absolute_difference_in_changes_between_members_as_percent_of_their_mean_size": 15.5}, "RPBE-D3 against RPA+rSE": {"on_each_member's_sign": {"agree": 4, "disagree": 0}, "on_each_pair's_order": {"agree": 6, "disagree": 0}, "mean_difference": 0.555, "mean_absolute_difference_as_percent_of_the_mean_size": 31.7, "mean_absolute_difference_in_changes_between_members_as_percent_of_their_mean_size": 40.2}, "HSE06-D3 against RPA+rSE": {"on_each_member's_sign": {"agree": 4, "disagree": 0}, "on_each_pair's_order": {"agree": 6, "disagree": 0}, "mean_difference": 0.0, "mean_absolute_difference_as_percent_of_the_mean_size": 3.1, "mean_absolute_difference_in_changes_between_members_as_percent_of_their_mean_size": 11.6}, "ωB97M-V against RPA+rSE": {"on_each_member's_sign": {"agree": 4, "disagree": 0}, "on_each_pair's_order": {"agree": 6, "disagree": 0}, "mean_difference": -0.0575, "mean_absolute_difference_as_percent_of_the_mean_size": 3.3, "mean_absolute_difference_in_changes_between_members_as_percent_of_their_mean_size": 10.2}}}]}